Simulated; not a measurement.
{"series": "Paramagnetic interstitials in β-Ga₂O₃, at the charge +1", "what_changes": "what is there (a small v is a vacancy)", "about": "These values are gathered from the members' own records, and the series may have further members that aren't given here. A pair of members is compared in the methods that have both. The methods disagree on it if two put it in opposite orders, each by more than any stated margin, and it's otherwise too close to tell if one is within that margin. Signs are counted likewise. A percentage is null where the mean size is within the margin. Agreement between methods doesn't show that they're right.", "quantities": [{"quantity": "the principal hyperfine coupling of ⁶⁹Ga, for the shell and along the axis where it's largest in HSE06, in MHz", "methods_and_checks": ["These are calculated by DFT in VASP, in HSE06, a dielectric-dependent PBE0, r²SCAN and PBEsol, all at HSE06's static structure, with no spin–orbit coupling. Even in the hybrids, a small isotropic part can be off by tens of per cent or more for that reason, as each record's tests on radicals show. Each cell has one k-point. For the same spin density a coupling goes as 1/S. Against measured couplings, HSE06's median error in size was 7% for nuclei other than transition-metal guests' own, which passed our check, and 39% for those, which missed it: d³ and d⁵ ions were too small, and the d⁷ and d⁸ ions of Co, Ni and Cu too large."], "members": [{"member": "C_i, S = 1/2", "note": "never the lowest charge", "HSE06": 207.0, "DD-PBE0": 205.0, "r²SCAN": 234.0, "PBEsol": 221.0}, {"member": "N_i, S = 1", "HSE06": 90.2, "DD-PBE0": 89.2, "r²SCAN": 96.5, "PBEsol": 124.0}, {"member": "O_i, S = 1/2", "HSE06": -22.5, "DD-PBE0": -22.4, "r²SCAN": -25.3, "PBEsol": -14.1}], "agreement": {"margin": 1.0, "all methods": {"on_each_member's_sign": {"agree": 3, "disagree": 0}, "on_each_pair's_order": {"agree": 3, "disagree": 0}}, "DD-PBE0 against HSE06": {"on_each_member's_sign": {"agree": 3, "disagree": 0}, "on_each_pair's_order": {"agree": 3, "disagree": 0}, "mean_difference": -0.967, "mean_absolute_difference_as_percent_of_the_mean_size": 1.0, "mean_absolute_difference_in_changes_between_members_as_percent_of_their_mean_size": 0.9}, "r²SCAN against HSE06": {"on_each_member's_sign": {"agree": 3, "disagree": 0}, "on_each_pair's_order": {"agree": 3, "disagree": 0}, "mean_difference": 10.2, "mean_absolute_difference_as_percent_of_the_mean_size": 11.3, "mean_absolute_difference_in_changes_between_members_as_percent_of_their_mean_size": 13.0}, "PBEsol against HSE06": {"on_each_member's_sign": {"agree": 3, "disagree": 0}, "on_each_pair's_order": {"agree": 3, "disagree": 0}, "mean_difference": 18.7, "mean_absolute_difference_as_percent_of_the_mean_size": 17.6, "mean_absolute_difference_in_changes_between_members_as_percent_of_their_mean_size": 11.1}}}, {"quantity": "the principal hyperfine coupling of ¹⁷O, for the shell and along the axis where it's largest in HSE06, in MHz", "methods_and_checks": ["These are calculated by DFT in VASP, in HSE06, a dielectric-dependent PBE0, r²SCAN and PBEsol, all at HSE06's static structure, with no spin–orbit coupling. Even in the hybrids, a small isotropic part can be off by tens of per cent or more for that reason, as each record's tests on radicals show. Each cell has one k-point. For the same spin density a coupling goes as 1/S. Against measured couplings, HSE06's median error in size was 7% for nuclei other than transition-metal guests' own, which passed our check, and 39% for those, which missed it: d³ and d⁵ ions were too small, and the d⁷ and d⁸ ions of Co, Ni and Cu too large."], "members": [{"member": "C_i, S = 1/2", "note": "never the lowest charge", "HSE06": -44.6, "DD-PBE0": -44.8, "r²SCAN": -52.7, "PBEsol": -38.0}, {"member": "N_i, S = 1", "HSE06": -78.2, "DD-PBE0": -79.2, "PBEsol": -55.1}, {"member": "O_i, S = 1/2", "HSE06": -231.0, "DD-PBE0": -234.0, "r²SCAN": -244.0, "PBEsol": -180.0}]}]}